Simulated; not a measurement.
{"formula": "Rb2AlTe3O12", "space_group": "R-3m", "property": "plasma frequency and Fermi velocity", "method": {"name": "r²SCAN", "program": "The DFT code and BoltzTraP2 26.3.1", "known_error": "In our tests on 28 metals, its plasma frequencies missed the measured ones by 13% in the median and were mostly too high, most of all in the magnets Fe and FeSn, at 1.7 and 2.6 times the measured."}, "notes": ["BoltzTraP2 interpolated the bands from 231 irreducible k-points. The sums over the Fermi surface are at 300 K, without spin–orbit coupling. The plasma frequency is Drude's, unscreened. All electrons are taken to have one mean free path λ, which isn't calculated. Correlations that make electrons heavier are left out.", "These are the figures of the magnetic order that is given, and can change much with that order.", "The remaining notes are on the crystal's structure and ground state.", "Without a U, r²SCAN can turn an insulating oxide or halide with moments into a metal.", "r²SCAN can give a metal moments that are too large, or that the real one lacks, and can choose the wrong order."], "caution": "The crystal's structure or ground state is in some doubt; see the notes after the results.", "values": {"plasma_frequency_eV": 0.78, "rms_fermi_velocity_1e5_m_per_s": 1.0, "resistivity_times_mean_free_path_1e-16_ohm_m2": 86.7, "lowest_plasma_frequency_eV": 0.62, "highest_plasma_frequency_eV": 1.03, "resistivity_times_mean_free_path_along_best_axis_1e-16_ohm_m2": 52.6, "resistivity_times_mean_free_path_along_worst_axis_1e-16_ohm_m2": 128, "spin_polarisation_of_current_percent": -100}, "structure": {"cell": {"a": 7.175, "c": 16.918}, "sites": [["Rb", "6c", 0, 0, 0.3686], ["Al", "3a", 0, 0, 0], ["Te", "9d", 0.5, 0, 0.5], ["O", "18h", 0.1275, 0.8725, 0.9399], ["O", "18h", 0.1315, 0.8685, 0.1944]], "relaxed_in": "r²SCAN", "starting_structure": "a guess, made by putting other elements into another crystal's structure, and relaxing or resizing it with learned potentials"}, "ground_state": {"method": "r²SCAN", "program": "dft", "energy_above_hull_meV_per_atom": 5, "magnetic_order": "ferromagnetic", "kind_of_order_is_decided_in_this_method": false}, "notes_on_the_results": {"notes": ["The plasma frequency is 0.62 eV in the ab plane and 1.03 along c, with a root mean square of 0.78.", "The resistivity times λ is 128 × 10⁻¹⁶ Ω m² in the ab plane and 52.6 along c, with a harmonic mean of 86.7.", "The mean plasma frequency is 0.00 eV for the majority spin and 0.78 eV for the minority spin, which add in squares. In these sums the two spins have 0.00 and 0.33 states per eV and atom. With one relaxation time, the current's spin polarisation is 100%, in favour of the minority spin.", "The remaining notes are on the crystal's structure and ground state.", "The magnetic order is undecided, since a rougher run with opposed spins, which are slight within the atomic spheres, ended near or below parallel spins and wasn't followed up.", "The ground state's Fermi level lies about 0.2 eV below a gap of about 1.9 eV, with 1 hole between them for every 18 atoms."]}, "run_times": {"this_property": ["r²SCAN single point with band energies, 5 runs (18 atoms, 7×7×7 k-mesh, spin-polarised): from 8 s (bands at 44 k-points) to 65 s (bands at 320 k-points) on 16 vCPUs, summing to 3.1 min.", "BoltzTraP2, band interpolation and Boltzmann transport, 3 runs (18 atoms, 8 bands): from 4 s (111 irreducible k-points) to 6 s (44 irreducible k-points) on 4 vCPUs (Intel Xeon), summing to 14 s.", "Together these used 51 vCPU-minutes."]}}